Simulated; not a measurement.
{"series": "Wet etching by peracetic acid with HF, as an oxidant, with 3 further water molecules: MH–H with two M′H₃ groups", "what_changes": "the elements M and M′", "about": "These values are gathered from the members' own records, and the series may have further members that aren't given here. A pair of members is compared in the methods that have both. The methods disagree on it if two put it in opposite orders, each by more than any stated margin, and it's otherwise too close to tell if one is within that margin. Signs are counted likewise. A percentage is null where the mean size is within the margin. Agreement between methods doesn't show that they're right.", "quantities": [{"quantity": "the free-energy barrier at 25 °C, in kJ/mol, as the largest rise from the separate reactants, their complex or an intermediate", "methods_and_checks": ["Each cluster is a free molecule, whose name gives the bond that breaks after a dash, or as atoms 1 and 2 of its SMILES, and one step's rate isn't a film's etch rate. The functionals' values are def2-TZVPD single points by PySCF 2.15.1, in SMD water unless another continuum is named, on B3LYP-D4's structures, which a learned potential proposed, and with B3LYP-D4's vibrations. Any CCSD(T) is Psi4 1.11's DLPNO, with MP2's correction to the basis limit and ωB97M-V's solvation. The separate reactants are the cluster alone, and the etchant with its waters, each at 1 mol/L but for water, which is pure. Every method's barrier is along the path whose top is the lowest found by ωB97M-V, though it may start from a minimum beside that path, and every method's highest free energy is on that same path, which needn't be the lowest by the other methods. These calculations missed their check against measurements. ωB97M-V's barriers are 13 kJ/mol (17%) off on average for molecules in water, and order 49 of 53 clearly different pairs rightly, but its differences are about as far off as the measured ones are large. Against films' etch rates it's 27 kJ/mol (30%) off for Si, Ge and their compounds, and 44 (54%) too low for metals' oxides. It orders only 24 of 35 clear pairs of films rightly, and wrongly makes nitride faster than silica in dilute HF, and Ge slower than Si in H₂O₂.", "In our oxidations by peroxides, ωB97M-V is on average 14 kJ/mol (about 12% of the barrier) above CCSD(T) at 100 highest saddles whose O–O is over 1.7 Å, by up to 49, but on average level with it at 292 shorter ones. So a barrier with a long O–O is probably too high, and its choice between two mechanisms with unlike O–O lengths is unreliable.", "The products' complex is the lowest oxidised form that was found, which may lie further steps beyond the last saddle.", "The etchant's parts start together, and the cost of bringing them together from a dilute bath is left out."], "members": [{"member": "SiH(GeH₃)₂–H", "note": "Oxidation in one step. Its zero leaves out the coming together of C₂H₄O₃ and HF from a dilute bath, whose free energy is +7 kJ/mol by ωB97M-V at 1 mol/L, from three waters round each.", "ωB97M-V": 142.2, "PBE0-D3(BJ)": 118.3, "r²SCAN-D4": 87.7, "LC-ωPBE-D3(BJ)": 158.1, "ωB97M-V in C-PCM": 145.1}, {"member": "GeH(SiH₃)₂–H", "note": "Oxidation in one step. Its zero leaves out the coming together of C₂H₄O₃ and HF from a dilute bath, whose free energy is +7 kJ/mol by ωB97M-V at 1 mol/L, from three waters round each. Its record lists a doubt.", "ωB97M-V": 127.3, "PBE0-D3(BJ)": 97.7, "r²SCAN-D4": 66.2, "LC-ωPBE-D3(BJ)": 144.2, "ωB97M-V in C-PCM": 134.4}, {"member": "GeH(GeH₃)₂–H", "note": "Oxidation in one step. Its zero leaves out the coming together of C₂H₄O₃ and HF from a dilute bath, whose free energy is +7 kJ/mol by ωB97M-V at 1 mol/L, from three waters round each. Its record lists a doubt.", "ωB97M-V": 123.4, "PBE0-D3(BJ)": 91.7, "r²SCAN-D4": 62.9, "LC-ωPBE-D3(BJ)": 139.0, "ωB97M-V in C-PCM": 145.6}], "agreement": {"margin": 4.0, "all methods": {"on_each_member's_sign": {"agree": 3, "disagree": 0}, "on_each_pair's_order": {"agree": 1, "disagree": 1, "too_close_to_tell": 1}}, "PBE0-D3(BJ) against ωB97M-V": {"on_each_member's_sign": {"agree": 3, "disagree": 0}, "on_each_pair's_order": {"agree": 2, "disagree": 0, "too_close_to_tell": 1}, "mean_difference": -28.4, "mean_absolute_difference_as_percent_of_the_mean_size": 21.7, "mean_absolute_difference_in_changes_between_members_as_percent_of_their_mean_size": 41.5}, "r²SCAN-D4 against ωB97M-V": {"on_each_member's_sign": {"agree": 3, "disagree": 0}, "on_each_pair's_order": {"agree": 2, "disagree": 0, "too_close_to_tell": 1}, "mean_difference": -58.7, "mean_absolute_difference_as_percent_of_the_mean_size": 44.8, "mean_absolute_difference_in_changes_between_members_as_percent_of_their_mean_size": 35.1}, "LC-ωPBE-D3(BJ) against ωB97M-V": {"on_each_member's_sign": {"agree": 3, "disagree": 0}, "on_each_pair's_order": {"agree": 2, "disagree": 0, "too_close_to_tell": 1}, "mean_difference": 16.1, "mean_absolute_difference_as_percent_of_the_mean_size": 12.3, "mean_absolute_difference_in_changes_between_members_as_percent_of_their_mean_size": 6.9}, "ωB97M-V in C-PCM against ωB97M-V": {"on_each_member's_sign": {"agree": 3, "disagree": 0}, "on_each_pair's_order": {"agree": 1, "disagree": 0, "too_close_to_tell": 2}, "mean_difference": 10.7, "mean_absolute_difference_as_percent_of_the_mean_size": 8.2, "mean_absolute_difference_in_changes_between_members_as_percent_of_their_mean_size": 102.7}}}, {"quantity": "the path's highest free energy above the separate reactants at 25 °C, in kJ/mol", "methods_and_checks": ["Each cluster is a free molecule, whose name gives the bond that breaks after a dash, or as atoms 1 and 2 of its SMILES, and one step's rate isn't a film's etch rate. The functionals' values are def2-TZVPD single points by PySCF 2.15.1, in SMD water unless another continuum is named, on B3LYP-D4's structures, which a learned potential proposed, and with B3LYP-D4's vibrations. Any CCSD(T) is Psi4 1.11's DLPNO, with MP2's correction to the basis limit and ωB97M-V's solvation. The separate reactants are the cluster alone, and the etchant with its waters, each at 1 mol/L but for water, which is pure. Every method's barrier is along the path whose top is the lowest found by ωB97M-V, though it may start from a minimum beside that path, and every method's highest free energy is on that same path, which needn't be the lowest by the other methods. These calculations missed their check against measurements. ωB97M-V's barriers are 13 kJ/mol (17%) off on average for molecules in water, and order 49 of 53 clearly different pairs rightly, but its differences are about as far off as the measured ones are large. Against films' etch rates it's 27 kJ/mol (30%) off for Si, Ge and their compounds, and 44 (54%) too low for metals' oxides. It orders only 24 of 35 clear pairs of films rightly, and wrongly makes nitride faster than silica in dilute HF, and Ge slower than Si in H₂O₂.", "In our oxidations by peroxides, ωB97M-V is on average 14 kJ/mol (about 12% of the barrier) above CCSD(T) at 100 highest saddles whose O–O is over 1.7 Å, by up to 49, but on average level with it at 292 shorter ones. So a barrier with a long O–O is probably too high, and its choice between two mechanisms with unlike O–O lengths is unreliable.", "The products' complex is the lowest oxidised form that was found, which may lie further steps beyond the last saddle.", "The etchant's parts start together, and the cost of bringing them together from a dilute bath is left out."], "members": [{"member": "SiH(GeH₃)₂–H", "ωB97M-V": 142.2, "PBE0-D3(BJ)": 118.3, "r²SCAN-D4": 87.7, "LC-ωPBE-D3(BJ)": 158.1, "ωB97M-V in C-PCM": 145.1}, {"member": "GeH(SiH₃)₂–H", "ωB97M-V": 127.3, "PBE0-D3(BJ)": 97.7, "r²SCAN-D4": 66.2, "LC-ωPBE-D3(BJ)": 144.2, "ωB97M-V in C-PCM": 134.4}, {"member": "GeH(GeH₃)₂–H", "ωB97M-V": 123.4, "PBE0-D3(BJ)": 91.7, "r²SCAN-D4": 62.9, "LC-ωPBE-D3(BJ)": 139.0, "ωB97M-V in C-PCM": 145.6}], "agreement": {"margin": 4.0, "all methods": {"on_each_member's_sign": {"agree": 3, "disagree": 0}, "on_each_pair's_order": {"agree": 1, "disagree": 1, "too_close_to_tell": 1}}, "PBE0-D3(BJ) against ωB97M-V": {"on_each_member's_sign": {"agree": 3, "disagree": 0}, "on_each_pair's_order": {"agree": 2, "disagree": 0, "too_close_to_tell": 1}, "mean_difference": -28.4, "mean_absolute_difference_as_percent_of_the_mean_size": 21.7, "mean_absolute_difference_in_changes_between_members_as_percent_of_their_mean_size": 41.5}, "r²SCAN-D4 against ωB97M-V": {"on_each_member's_sign": {"agree": 3, "disagree": 0}, "on_each_pair's_order": {"agree": 2, "disagree": 0, "too_close_to_tell": 1}, "mean_difference": -58.7, "mean_absolute_difference_as_percent_of_the_mean_size": 44.8, "mean_absolute_difference_in_changes_between_members_as_percent_of_their_mean_size": 35.1}, "LC-ωPBE-D3(BJ) against ωB97M-V": {"on_each_member's_sign": {"agree": 3, "disagree": 0}, "on_each_pair's_order": {"agree": 2, "disagree": 0, "too_close_to_tell": 1}, "mean_difference": 16.1, "mean_absolute_difference_as_percent_of_the_mean_size": 12.3, "mean_absolute_difference_in_changes_between_members_as_percent_of_their_mean_size": 6.9}, "ωB97M-V in C-PCM against ωB97M-V": {"on_each_member's_sign": {"agree": 3, "disagree": 0}, "on_each_pair's_order": {"agree": 1, "disagree": 0, "too_close_to_tell": 2}, "mean_difference": 10.7, "mean_absolute_difference_as_percent_of_the_mean_size": 8.2, "mean_absolute_difference_in_changes_between_members_as_percent_of_their_mean_size": 102.7}}}]}